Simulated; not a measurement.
{"reaction": "MoH2(EtCp)2 + N2H4 → MoH(NH2NH)(EtCp)2 + H2", "what": "Protolysis in the gas: the NH2NH of N2H4 takes the place of H on Mo, and that leaves with its H.", "abbreviations": {"EtCp": "ethylcyclopentadienyl, C7H9"}, "about": "One reaction of two uncharged molecules in the gas. The first is a precursor for atomic layer or chemical vapour deposition, a fragment of one or the product of its earlier exchanges, and the other a co-reactant, etchant, by-product or radical that it may meet. Such reactions run where doses overlap, and are only analogues of those on a surface. The reaction was listed by rule, so the same pair may react faster in another way, and its molecules may never have been made. Each is taken as a monomer, though some, such as BH3 and many of Al's, dimerise. Formulas show which atoms are joined, and no multiple bonds.", "method": {"program": "PySCF 2.15.1, in Gaussian basis sets with density fitting. Elements beyond Kr have scalar-relativistic core potentials, and lighter ones no relativity.", "search": "The learned potential OrbMol-v2 searched each molecule's shapes, conformers and spins. It sought the path from random guesses with the bonds half made, and by drawing the free molecules together, and followed each saddle down on both sides. Isomers of one complex are taken to interconvert freely.", "structures": "The lowest few forms of each molecule and the lowest path's saddles were relaxed in ωB97X-D3(BJ), in def2-TZVP with def2-SVP on C and H. So were that path's intermediates, and the reactants' complex and the deepest one where the potential binds them by over 34 kJ/mol, in one whole spin. That functional also gave the harmonic vibrations (by finite differences), the dipoles, the Mayer bond orders and the Hirshfeld charges, whose free atoms are spherical, spin-restricted Hartree–Fock ones.", "energies": "Single points on those structures in def2-TZVPD, with no counterpoise correction. ωB97M-V is the main method, and each molecule has the spin that is lowest in it. Open shells are unrestricted, and so is a singlet saddle, pair's complex or molecule with a partly filled d shell, where ωB97X-D3(BJ) finds that lower. Those states were tested for stability only in that functional, from which the others start. The d⁰ molecules of Cr, Ru and Os were tested too, unless a doubt says otherwise, but are taken as open shells only where all four functionals prefer that by 8 kJ/mol or more, since exact exchange favours it. Other singlet molecules are restricted and untested. r²SCAN has no exact exchange, and usually puts barriers too low. Spin–orbit coupling is left out, but for the levels of free O, OH and halogen atoms, which are from separate first-order PBE0 runs in our DFT code.", "thermal_terms": "Ideal gases at 1 bar, of rigid rotors with unscaled harmonic vibrations, each in one conformer. The entropy of modes under about 100 cm⁻¹ is damped by Grimme's formula. All the methods share these terms.", "rates": "Transition-state theory from the free reactants over each saddle, with Eckart's tunnelling. That is in series with their meeting, as hard spheres 5 Å across, and with the products' parting, by detailed balance with such a meeting (or for a single product, with its falling apart at kT/h). They're forward rates, in the limit of high pressure, with any complex in a steady state. An error of 10 kJ/mol changes one eightfold at 300 °C. The shared entropies' error can be tenfold too, and isn't in the spread."}, "known_errors": ["Against measurements on small molecules, ωB97M-V missed three of our five marks. Its reaction enthalpies are off by 7 kJ/mol on average (8%) in 27 cases with no transition metal, which passed, and by 20 (24%) in 14 with one, which missed. Its 16 rates of abstraction are off threefold on average, which passed. Its 12 other rates are off twentyfold, and their changes between like cases by 106%, which missed. The worst are its only two of transition metals: Ti(NMe2)4 with NH3 is ten million times too slow, for no known reason, and Fe(CO)4 with H2, which changes spin, 20,000 times too fast. Its 20 activation energies are off by 7 kJ/mol (42%), which missed. In that order CCSD(T), which lacks that Ti case, is off by 6%, 16%, elevenfold, eightfold and 21%. Four more cases have no calculated rate. Nearly all the rates are of silanes and germanes, and none is of Mo, W, Ru, Rh or Ir, nor of an exchange between centres, a silylation, an addition to an oxo or a transfer of O.", "In 47 random cases with a rate, most of them small, a separate search from other random starts gave one over ten times higher in 1 (2%), by 300,000 times, and over ten times lower in 2.", "DFT refines only the potential's lowest saddle for a stage, unless that fails. "], "molecules": {"MoH2(EtCp)2": {"spin": "singlet", "reacting_bonds": ["Mo–H 1.67 Å, order 0.84"], "charges_e": ["Mo +0.35"], "dipole_D": 0.99, "symmetry_number": 1}, "N2H4": {"spin": "singlet", "reacting_bonds": ["H–N 1.02 Å, order 0.99"], "dipole_D": 2.04, "symmetry_number": 2}, "MoH(NH2NH)(EtCp)2": {"spin": "singlet", "reacting_bonds": ["Mo–N 2.04 Å, order 0.93; summed over that group's 2 donor atoms, 0.98"], "charges_e": ["Mo +0.46"], "dipole_D": 2.59, "symmetry_number": 1}, "H2": {"spin": "singlet", "reacting_bonds": ["H–H 0.76 Å, order 1.00"], "dipole_D": 0.0, "symmetry_number": 2}}, "reaction_enthalpy_at_298_K_kJ_mol": {"ωB97M-V": 45.4, "PW6B95-D3(BJ)": 37.7, "PBE0-D3(BJ)": 46.8, "r²SCAN-D4": 27.8, "range": "19.0 kJ/mol, 48% of their mean size", "signs": "agree"}, "of_which_zero_point_kJ_mol": -19.5, "reaction_entropy_at_298_K_J_mol_K": -56.7, "ωB97M-V_reaction_free_energy_at_1_bar_kJ_mol": {"100 °C": 66.5, "200 °C": 71.5, "300 °C": 76.1, "400 °C": 80.4}, "paths": [{"whole_spin": "singlet", "tries": 248, "path": "The lowest found. A lower one may exist.", "stages": [{"saddle_between": "the reactants' complex and the products' complex, by descents in DFT", "imaginary_mode_cm-1": "524i", "enthalpy_over_the_free_reactants_at_298_K_kJ_mol": {"ωB97M-V": 243.8, "PW6B95-D3(BJ)": 236.9, "PBE0-D3(BJ)": 234.7, "r²SCAN-D4": 222.7, "range": "21.1 kJ/mol, 9% of their mean size", "signs": "agree"}, "of_which_zero_point_kJ_mol": -3.8, "entropy_at_298_K_J_mol_K": -178.7, "parting": ["Mo–H 2.44 Å, order 0.70", "H–N 1.05 Å, order 0.83"], "forming": ["Mo–N 2.21 Å, order 0.48; summed over that group's 2 donor atoms, 0.51", "H–H 1.57 Å, order 0.20"], "charge_on_the_first_reactants_atoms_e": -0.1, "structure_Å": "Mo 0.00 0.00 0.00; C -4.01 -1.86 1.07; H -5.09 -1.72 0.87; H -3.91 -2.61 1.87; H -3.56 -2.29 0.16; C -3.36 -0.53 1.47; H -3.44 0.22 0.65; H -3.90 -0.08 2.32; C -1.91 -0.61 1.80; C -1.18 0.40 2.39; H -1.57 1.36 2.71; C 0.23 0.06 2.31; H 1.03 0.62 2.80; C 0.36 -1.25 1.79; H 1.24 -1.89 1.80; C -0.95 -1.59 1.29; H -1.21 -2.57 0.89; C 1.05 4.69 -0.62; H 1.33 4.70 -1.69; H 1.99 4.63 -0.04; H 0.57 5.65 -0.38; C 0.11 3.52 -0.30; H -0.83 3.59 -0.87; H -0.18 3.54 0.76; C 0.76 2.20 -0.61; C 0.63 1.44 -1.77; H -0.05 1.64 -2.60; C 1.45 0.27 -1.65; H 1.60 -0.48 -2.43; C 2.14 0.33 -0.39; H 2.92 -0.35 -0.05; C 1.67 1.51 0.25; H 2.01 1.89 1.22; H -1.93 1.50 -0.12; H 0.52 -1.47 -0.56; N -1.25 -0.84 -2.79; H -2.09 -1.15 -3.27; H -0.63 -1.63 -2.68; N -1.59 -0.39 -1.48; H -1.98 0.58 -1.40; H -2.28 -0.99 -1.03"}]}], "rates": {"°C": [100, 200, 300, 400], "log10_rate_constant_cm3_per_molecule_and_s": {"ωB97M-V": [-49.8, -42.5, -37.6, -34.2], "PW6B95-D3(BJ)": [-48.9, -41.7, -37.0, -33.7], "PBE0-D3(BJ)": [-48.5, -41.5, -36.8, -33.5], "r²SCAN-D4": [-46.9, -40.1, -35.7, -32.6], "range": [2.9, 2.4, 1.9, 1.6]}, "ωB97M-V_log10_chance_per_collision": [-40.4, -33.1, -28.3, -24.9], "ωB97M-V_limited_at_300_°C_by": "a saddle", "ωB97M-V_tunnelling_factor_at_the_highest_saddle": [1.2, 1.1, 1.1, 1.1]}, "run_times": ["search over shapes, conformers and spins, with the learned potential OrbMol-v2, 2 runs (35 to 39 atoms): 283 to 417 s each on 16 vCPUs (Intel Xeon).", "ωB97X-D3(BJ) relaxations and vibrations, and single points in four functionals, in PySCF, 2 runs (35 to 39 atoms): 4,807 to 24,464 s each on 16 vCPUs (AMD EPYC).", "search over shapes, conformers and spins, with the learned potential OrbMol-v2, 2 runs (2 to 6 atoms): 12 to 16 s each on 4 vCPUs (AMD EPYC, Intel Xeon).", "ωB97X-D3(BJ) relaxations and vibrations, and single points in four functionals, in PySCF, 2 runs (2 to 6 atoms): 8 to 35 s each on 4 vCPUs (AMD EPYC).", "search for a reaction's path, with the learned potential OrbMol-v2, 2 runs (41 atoms): 5,263 to 5,478 s each on 16 vCPUs (AMD EPYC).", "ωB97X-D3(BJ) saddle search and vibrations, and single points in four functionals, in PySCF (41 atoms): 22,373 s on 16 vCPUs (AMD EPYC)."]}